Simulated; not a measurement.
{"formula": "Gd3LuV4O16", "space_group": "C222", "property": "Bader charges", "method": {"name": "r²SCAN, with Bader's analysis of the density", "program": "our DFT code", "known_error": "In our tests on over 100 crystals, our DFT code's and VASP's mean charges of an element differed by 0.01 e in the median, and by about 0.3 e at most, in perchlorates, where our DFT code's match a calculation with all the electrons."}, "notes": ["A Bader charge is not an oxidation state: in a salt it's usually smaller, and in an alloy it also counts how the atoms share the space.", "Our own script averages the atoms' charges, and gives any maximum of the density on a bond between two like atoms of a non-metal or metalloid to those atoms.", "The remaining notes are on the crystal's structure and ground state.", "In a wide-gap oxide of Ti, V, Nb, Ta, Mo or W, the gap in r²SCAN is typically 0 to 15% below the measured edge of absorption, by our tests.", "r²SCAN can choose the wrong magnetic order, or give one to a crystal that really has none."], "caution": "The crystal's structure or ground state is in some doubt; see the notes after the results.", "values": {"mean_charges_e": {"Gd": 2.25, "Lu": 2.3, "V": 2.27, "O": -1.13}, "mean_basin_volumes_Å3": {"Gd": 13.8, "Lu": 11.6, "V": 7.4, "O": 15.1}}, "structure": {"cell": {"a": 6.31, "b": 10.121, "c": 10.141}, "sites": [["Gd", "2a", 0, 0, 0], ["Gd", "4k", 0.25, 0.25, 0.2526], ["Lu", "2c", 0.5, 0, 0.5], ["V", "2b", 0, 0.5, 0], ["V", "2d", 0, 0, 0.5], ["V", "4k", 0.25, 0.25, 0.7442], ["O", "8l", 0.0785, 0.159, 0.8373], ["O", "8l", 0.0793, 0.3441, 0.6527], ["O", "8l", 0.1726, 0.4082, 0.0914], ["O", "8l", 0.1757, 0.0905, 0.4094]], "relaxed_in": "r²SCAN", "starting_structure": "a guess, made by putting other elements into another crystal's structure, and relaxing or resizing it with learned potentials"}, "ground_state": {"method": "r²SCAN", "program": "our DFT code", "energy_above_hull_meV_per_atom": 3, "magnetic_order": "ferrimagnetic", "kind_of_order_is_decided_in_this_method": false}, "notes_on_the_results": {"notes": ["The remaining notes are on the crystal's structure and ground state.", "The magnetic order is undecided, since the lowest states are too close to rank with confidence."]}, "run_times": {"this_property": ["Our DFT code, r²SCAN single point with Bader charges (24 atoms, 120 k-points, spin-polarised): 2.6 min on 16 vCPUs (Intel Xeon)."]}}